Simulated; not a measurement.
{"formula": "YAu3F12", "space_group": "R-3c", "property": "Bader charges", "method": {"name": "r²SCAN, with Bader's analysis of the density", "program": "our DFT code", "known_error": "In our tests on over 100 crystals, our DFT code's and VASP's mean charges of an element differed by 0.01 e in the median, and by about 0.3 e at most, in perchlorates, where our DFT code's match a calculation with all the electrons."}, "notes": ["Sites are numbered by element in the order of the structure's list, and are given only where an element's atoms differ by 0.05 e or more.", "A Bader charge is not an oxidation state: in a salt it's usually smaller, and in an alloy it also counts how the atoms share the space.", "Our own script averages the atoms' charges, and gives any maximum of the density on a bond between two like atoms of a non-metal or metalloid to those atoms.", "The values leave out spin–orbit coupling.", "The remaining notes are on the crystal's structure and ground state.", "In our tests on compounds of Rh, Ir, Pd, Pt or Au with oxygen or a halogen, the gap in r²SCAN was typically 30 to 50% narrower than HSE06's, which may itself be too wide.", "With spin–orbit coupling a gap in r²SCAN is usually too narrow, so it needn't be nearer the real one than the gap without."], "caution": "The crystal's structure or ground state is in some doubt; see the notes after the results.", "structure": {"cell": {"a": 10.261, "c": 16.02}, "sites": [["Y", "6a", 0, 0, 0.25], ["Au", "18e", 0.4143, 0, 0.25], ["F", "18e", 0.2239, 0, 0.25], ["F", "18e", 0.5998, 0, 0.25], ["F", "36f", 0.0138, 0.1593, 0.8563]], "relaxed_in": "r²SCAN", "starting_structure": "a guess, made by putting other elements into another crystal's structure, and relaxing or resizing it with learned potentials"}, "values": {"mean_charges_e": {"Y": 2.48, "Au": 1.59, "F": -0.6}, "charges_of_unlike_sites_e": {"F1": -0.64, "F2": -0.55, "F3": -0.61}, "mean_basin_volumes_Å3": {"Y": 11.6, "Au": 19.0, "F": 13.8}}, "ground_state": {"method": "r²SCAN", "program": "our DFT code", "energy_above_hull_meV_per_atom": 3, "magnetic_order": "none"}, "notes_on_the_results": {"notes": ["The basins leave out 4% of the cell, where the density is under 0.001 electrons per bohr³.", "The remaining notes are on the crystal's structure and ground state.", "The ground state's band edges weren't searched for again with spin–orbit coupling, so its gap with that may be too wide."]}, "run_times": {"this_property": ["Our DFT code, r²SCAN single point with Bader charges (32 atoms, 108 k-points): 14 s on 16 vCPUs (AMD EPYC)."]}}